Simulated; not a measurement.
{"series": "Bi in conducting borides, oxides and phosphides, on a non-metal's site", "what_changes": "the host", "about": "These values are gathered from the members' own records, and the series may have further members that aren't given here. A pair of members is compared in the methods that have both. The methods disagree on it if two put it in opposite orders, each by more than any stated margin, and it's otherwise too close to tell if one is within that margin. Signs are counted likewise. A percentage is null where the mean size is within the margin. Agreement between methods doesn't show that they're right.", "quantities": [{"quantity": "the solution energy from the guest's element, with the replaced atom going to its own pure element, in eV", "methods_and_checks": [{"for": ["TiB₂ (B site)", "ZrB₂ (B site)", "NbB₂ (B site)", "MoP (P site)", "HfB₂ (B site)", "TaB₂ (B site)", "IrO₂ (O site)"], "about": "Calculated in the DFT code at 0 K, at r²SCAN's structures, which began from a learned potential's search. The other methods are single points. These solution energies haven't been checked against measurements."}, {"for": ["RuO₂ (O site)"], "about": "The other methods are single points. These solution energies haven't been checked against measurements."}], "members": [{"member": "TiB₂ (B site)", "note": "Its own record lists a doubt.", "r²SCAN": 12.4, "PBEsol": 11.97, "RPBE": 11.98, "optB86b-vdW": 11.96}, {"member": "ZrB₂ (B site)", "note": "Its own record lists a doubt.", "r²SCAN": 10.03, "PBEsol": 9.77, "RPBE": 9.92, "optB86b-vdW": 9.82}, {"member": "NbB₂ (B site)", "note": "Its own record lists a doubt.", "r²SCAN": 12.16, "PBEsol": 12.05, "RPBE": 11.91, "optB86b-vdW": 11.85}, {"member": "MoP (P site)", "r²SCAN": 4.7, "PBEsol": 4.65, "RPBE": 4.55, "optB86b-vdW": 4.52}, {"member": "RuO₂ (O site)"}, {"member": "HfB₂ (B site)", "note": "Its own record lists a doubt.", "r²SCAN": 11.77, "PBEsol": 11.36, "RPBE": 11.43, "optB86b-vdW": 11.38}, {"member": "TaB₂ (B site)", "note": "Its own record lists a doubt.", "r²SCAN": 13.26, "PBEsol": 13.11, "RPBE": 12.8, "optB86b-vdW": 12.82}, {"member": "IrO₂ (O site)", "r²SCAN": 9.04, "PBEsol": 8.78, "RPBE": 7.99, "optB86b-vdW": 8.66}]}]}